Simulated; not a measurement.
{"formula": "Sc3Ir2Si4", "space_group": "Pnma", "property": "Bader charges", "method": {"name": "r²SCAN, with Bader's analysis of the density", "program": "our DFT code", "known_error": "In our tests on over 100 crystals, our DFT code's and VASP's mean charges of an element differed by 0.01 e in the median, and by about 0.3 e at most, in perchlorates, where our DFT code's match a calculation with all the electrons."}, "notes": ["Sites are numbered by element in the order of the structure's list, and are given only where an element's atoms differ by 0.05 e or more.", "A Bader charge is not an oxidation state: in a salt it's usually smaller, and in an alloy it also counts how the atoms share the space.", "Our own script averages the atoms' charges, and gives any maximum of the density on a bond between two like atoms of a non-metal or metalloid to those atoms.", "Electrons between the atoms, as in an electride, count as an atom's unless the density has a maximum there.", "The values leave out spin–orbit coupling."], "caution": "The crystal's structure or ground state is in some doubt; see the notes after the results.", "values": {"mean_charges_e": {"Sc": 1.57, "Ir": -2.17, "Si": -0.09}, "charges_of_unlike_sites_e": {"Ir1": -2.11, "Ir2": -2.23, "Si1": 0.49, "Si2": 0.45, "Si3": -0.78, "Si4": -0.51}, "mean_basin_volumes_Å3": {"Sc": 10.9, "Ir": 24.6, "Si": 16.3}}, "structure": {"cell": {"a": 11.716, "b": 4.059, "c": 12.357}, "sites": [["Sc", "4c", 0.0189, 0.25, 0.1909], ["Sc", "4c", 0.2434, 0.25, 0.3455], ["Sc", "4c", 0.2956, 0.25, 0.0803], ["Ir", "4c", 0.4097, 0.25, 0.5227], ["Ir", "4c", 0.4451, 0.25, 0.8678], ["Si", "4c", 0.0615, 0.25, 0.4713], ["Si", "4c", 0.1082, 0.25, 0.928], ["Si", "4c", 0.1236, 0.25, 0.7307], ["Si", "4c", 0.3261, 0.25, 0.699]], "relaxed_in": "r²SCAN", "starting_structure": "a guess, made by putting other elements into another crystal's structure, and relaxing or resizing it with learned potentials"}, "ground_state": {"method": "r²SCAN", "program": "our DFT code", "energy_above_hull_meV_per_atom": 2, "magnetic_order": "none"}, "notes_on_the_results": {"notes": ["The remaining notes are on the crystal's structure and ground state.", "Learned potentials relaxed some other structures of this formula and put them higher, and DFT didn't calculate them, so one may still be lower."]}, "run_times": {"this_property": ["Our DFT code, r²SCAN single point with Bader charges (36 atoms, 162 k-points): 95 s on 16 vCPUs (Intel Xeon)."]}}